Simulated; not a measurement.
{"subject": "a clean grain boundary", "material": "Ge (diamond)", "boundary": "Σ17 (530)[001] symmetric tilt boundary", "method": "Plane-wave PAW DFT in our DFT code, at 0 K, without vibrations or spin–orbit coupling. The cell is a periodic bicrystal of 124 atoms, with two equivalent boundaries about 15 Å apart. r²SCAN relaxed its atoms (to 0.01 eV/Å, from a shaken start in place of the program's test for saddles) and its third vector, with the other two held at r²SCAN's bulk lattice. The boundary's energy is the bicrystal's excess over the perfect crystal, on the same k-points in the plane. The work of separation is the energy to part one boundary into two faces in the same repeat, so it has no plastic work and no larger reconstruction. The faces are as the cut leaves them, and may keep part of the boundary. r²SCAN relaxed the faces on a coarser mesh, and their energy is on the bicrystal's. The values in HSE06 and PBEsol are single points on r²SCAN's structures, scaled evenly to each method's own bulk volume. The bicrystal's mesh has 4 k-points (3 in HSE06), a Gaussian smearing of 0.01 eV is extrapolated to none, and the smooth cutoff's middle is 450 eV in r²SCAN, 300 eV in HSE06 and 450 eV in PBEsol. The search for lower electronic states was on for these energies.", "search": "Potentials only proposed the structures. 1,963 trials, many with annealing, varied the grains' slide and the boundary's number of atoms, in repeats of up to 2 coincidence cells. Most ran on Tersoff's and Kumagai's potentials for silicon, scaled to this lattice, and the learned potential PET-MAD ranked the best. The first two searches, which were independent, ended on the same energy. r²SCAN relaxed 4 candidates, and this is the lowest that ended soundly, or the simplest within 0.003 J/m² plus 0.7% of it. The cut is the weakest that the potential found among 96 flat and wavy ones, with the two weakest compared in r²SCAN.", "lab_check": "Our energies of semiconductors' boundaries have no lab check, as we found no usable measurement in Si or Ge.", "our_tests": "These are of samples from all our crystals. Of 62 boundaries searched again, about three times as long and from other seeds, 4 fell by 3 to 5% in energy and no other by over 1%. In 30, grains 1.7 times as thick changed the energy by 1.3% on average (at most 6.5%), and the excess volume by 0.03 Å (10% of its mean). Relaxing 13 again, with no symmetry and the program's own tolerances and test for saddles, left 12 within 0.5%, while one grain of the other transformed. On six, VASP's r²SCAN was within 3% of our DFT code's in the work of separation, and in the energy within 4%, or 0.003 J/m² for a twin of 0.02.", "doubts": ["Its work of separation is an upper bound, as a larger repeat or a further search may find a weaker cut."], "geometry": {"relation": "The upper grain is the lower one turned by 180° about the boundary's normal.", "disorientation_deg": 28.1, "lower_grain's_directions": {"x": "[001]", "y": "[3-50]"}, "r²SCAN_lattice_constants_A": [5.677, 5.677, 5.677], "in_series": ["symmetric tilt about [001], at 61.9° (the tilt angle, which is 0° on (100))"]}, "boundary_energy_J_m2": {"r²SCAN": 0.554, "HSE06": 0.562, "PBEsol": 0.468}, "work_of_separation_J_m2": {"r²SCAN": 1.84, "HSE06": 1.85, "PBEsol": 1.7}, "agreement": "The methods agree on the sign of the boundary's energy, and span 17% of r²SCAN's value. The methods agree on the sign of the work of separation, and span 8% of r²SCAN's value.", "r²SCAN_plain_faces": {"about": "r²SCAN relaxed the perfect crystal's slab, 14 Å thick or more and in its smallest repeat, at the flat cut on this plane that the potential found weakest. Where the grains' planes differ, it's the mean of their two slabs. The work to those faces is the work of that cleaving less the boundary's energy.", "work_of_cleaving_the_perfect_crystal_J_m2": 2.35, "work_of_separation_to_those_faces_J_m2": 1.8}, "r²SCAN_form": {"about": "A bond joins atoms within 3.07 Å. An atom is disturbed if its nearest shells, of twelve or more atoms, lie, as a root mean square, over a tenth of the shortest bond from their places in either grain. A hole's radius is the distance from its middle to the nearest nucleus. Counts are for one boundary.", "excess_volume_A3_per_A2": 0.07, "repeat_in_coincidence_cells": 1, "repeat's_area_A2": 93.9, "the_boundary's_plane_is": "a glide plane", "disturbed_atoms_per_nm2": 31.9, "net_bonds_missing_per_nm2": 0.0, "bonds_cut_in_separation_per_nm2": 10.6, "shortest_distances_A": {"bicrystal": {"Ge–Ge": 2.4}, "bulk": {"Ge–Ge": 2.46}}, "roomiest_hole's_radius_A": {"bicrystal": 2.61, "bulk": 2.46}}, "r²SCAN_sites": {"about": "The 12 most disturbed of the boundary's unlike sites, and then the bulk's.", "columns": ["element", "height_over_the_boundary_A", "in_each_repeat", "bonds", "shortest_bond_A", "mean_bond_A", "voronoi_volume_A3", "bader_charge_e"], "rows": [["Ge", 0.0, 2, 4, 2.41, 2.46, 22.8, -0.01], ["Ge", 0.79, 4, 4, 2.41, 2.44, 22.3, -0.06], ["Ge", 1.01, 4, 4, 2.41, 2.45, 22.7, 0.0], ["Ge", 1.22, 4, 4, 2.45, 2.53, 25.4, 0.03], ["Ge", 1.98, 4, 4, 2.41, 2.46, 23.2, 0.0], ["Ge", 2.65, 4, 4, 2.4, 2.45, 21.9, 0.01], ["Ge", 3.32, 4, 4, 2.43, 2.48, 23.2, 0.01], ["Ge", 3.88, 4, 4, 2.47, 2.48, 23.5, 0.02], ["Ge", 2.93, 4, 4, 2.43, 2.47, 22.7, 0.0], ["Ge", 4.55, 4, 4, 2.4, 2.44, 22.3, -0.01], ["Ge", 5.32, 4, 4, 2.44, 2.48, 23.3, 0.0], ["Ge", 4.89, 4, 4, 2.44, 2.45, 22.7, 0.0], ["Ge", "bulk", null, 4, 2.46, 2.46, 22.9, 0.0]]}, "band_edges_eV": {"about": "The bicrystal's levels are of its sampled k-points alone, which can miss their extremes by tenths of an eV, and a level within about 0.05 eV of an edge can't be told from it. The grains' edges are the perfect crystal's, aligned by the potentials at the atoms in their middles, and where the grains differ, the edge nearer to midgap is taken, and their offset alone narrows the cell's gap. A level beyond its edge, or a gap wider than the crystal's, comes from that sampling or the thin grains, and means only that no level was found in the gap there.", "r²SCAN": {"gap": 0.23, "the_perfect_crystal's_gap": 0.35, "highest_filled_level_over_the_valence_edge": -0.1, "lowest_empty_level_over_the_conduction_edge": -0.23}, "HSE06": {"gap": 0.55, "the_perfect_crystal's_gap": 0.71, "highest_filled_level_over_the_valence_edge": -0.1, "lowest_empty_level_over_the_conduction_edge": -0.27}}, "r²SCAN_other_forms": [{"repeat_in_coincidence_cells": 1, "boundary_energy_J_m2": 0.551, "excess_volume_A3_per_A2": 0.04}, {"repeat_in_coincidence_cells": 1, "boundary_energy_J_m2": 0.555, "excess_volume_A3_per_A2": 0.06}], "r²SCAN_structure": {"about": "The relaxed bicrystal, in Cartesian Å. One boundary lies at z = 15.16, and the other at about 0.", "cell": [[5.677, 0.0, 0.0], [0.0, 16.55, 0.0], [0.0, 0.0, 30.317]], "atoms": ["Ge 4.26 15.87 0.00", "Ge 4.26 7.60 0.00", "Ge 0.51 9.00 0.79", "Ge 2.33 0.72 0.79", "Ge 4.96 11.06 1.01", "Ge 3.56 2.79 1.01", "Ge 0.85 12.94 1.22", "Ge 1.99 4.66 1.22", "Ge 3.34 6.57 1.98", "Ge 5.17 14.84 1.98", "Ge 0.85 0.23 2.65", "Ge 1.99 8.50 2.65", "Ge 5.00 2.19 2.93", "Ge 3.52 10.47 2.93", "Ge 2.15 12.44 3.32", "Ge 0.69 4.16 3.32", "Ge 4.90 6.07 3.88", "Ge 3.61 14.34 3.88", "Ge 2.23 16.29 4.55", "Ge 0.61 8.01 4.55", "Ge 3.59 1.73 4.89", "Ge 4.92 10.01 4.89", "Ge 0.72 11.94 5.32", "Ge 2.12 3.67 5.32", "Ge 4.99 13.86 5.87", "Ge 3.53 5.59 5.87", "Ge 0.74 15.80 6.42", "Ge 2.10 7.52 6.42", "Ge 3.50 9.51 6.82", "Ge 5.01 1.24 6.82", "Ge 2.11 11.46 7.32", "Ge 0.73 3.18 7.32", "Ge 3.57 13.37 7.84", "Ge 4.95 5.09 7.84", "Ge 0.67 7.04 8.34", "Ge 2.17 15.31 8.34", "Ge 4.94 9.03 8.74", "Ge 3.58 0.75 8.74", "Ge 0.69 10.96 9.28", "Ge 2.15 2.69 9.28", "Ge 4.96 12.88 9.84", "Ge 3.55 4.61 9.84", "Ge 0.75 14.82 10.27", "Ge 2.08 6.54 10.27", "Ge 5.07 0.26 10.61", "Ge 3.45 8.54 10.61", "Ge 0.78 2.21 11.28", "Ge 2.06 10.48 11.28", "Ge 3.53 12.39 11.84", "Ge 4.99 4.11 11.84", "Ge 2.16 14.36 12.23", "Ge 0.68 6.08 12.23", "Ge 3.69 16.32 12.51", "Ge 4.83 8.05 12.51", "Ge 0.50 9.98 13.18", "Ge 2.33 1.71 13.18", "Ge 4.82 11.89 13.94", "Ge 3.69 3.61 13.94", "Ge 2.12 5.49 14.15", "Ge 0.72 13.76 14.15", "Ge 3.34 7.55 14.37", "Ge 5.17 15.83 14.37", "Ge 1.42 0.68 15.16", "Ge 1.42 8.95 15.16", "Ge 5.17 7.55 15.95", "Ge 3.34 15.83 15.95", "Ge 0.72 5.49 16.17", "Ge 2.12 13.76 16.17", "Ge 4.82 3.61 16.38", "Ge 3.69 11.89 16.38", "Ge 2.33 9.98 17.14", "Ge 0.50 1.71 17.14", "Ge 4.83 16.32 17.81", "Ge 3.69 8.05 17.81", "Ge 0.68 14.36 18.09", "Ge 2.16 6.08 18.09", "Ge 3.53 4.11 18.48", "Ge 4.99 12.39 18.48", "Ge 0.78 10.48 19.04", "Ge 2.06 2.21 19.04", "Ge 3.45 0.26 19.70", "Ge 5.07 8.54 19.70", "Ge 2.08 14.82 20.05", "Ge 0.75 6.54 20.05", "Ge 4.96 4.61 20.47", "Ge 3.55 12.88 20.47", "Ge 0.69 2.69 21.03", "Ge 2.15 10.96 21.03", "Ge 4.94 0.75 21.58", "Ge 3.58 9.03 21.58", "Ge 2.17 7.04 21.98", "Ge 0.67 15.31 21.98", "Ge 3.57 5.09 22.48", "Ge 4.95 13.37 22.48", "Ge 2.11 3.18 23.00", "Ge 0.73 11.46 23.00", "Ge 5.01 9.51 23.50", "Ge 3.50 1.24 23.50", "Ge 0.74 7.52 23.90", "Ge 2.10 15.80 23.90", "Ge 4.99 5.59 24.44", "Ge 3.53 13.86 24.44", "Ge 0.72 3.67 25.00", "Ge 2.12 11.94 25.00", "Ge 4.92 1.73 25.43", "Ge 3.59 10.01 25.43", "Ge 0.61 16.29 25.77", "Ge 2.23 8.01 25.77", "Ge 4.90 14.34 26.44", "Ge 3.61 6.07 26.44", "Ge 2.15 4.16 27.00", "Ge 0.69 12.44 27.00", "Ge 3.52 2.19 27.39", "Ge 5.00 10.47 27.39", "Ge 1.99 0.23 27.67", "Ge 0.85 8.50 27.67", "Ge 5.17 6.57 28.34", "Ge 3.34 14.84 28.34", "Ge 0.85 4.66 29.10", "Ge 1.99 12.94 29.10", "Ge 3.56 11.06 29.31", "Ge 4.96 2.79 29.31", "Ge 2.33 9.00 29.53", "Ge 0.51 0.72 29.53"]}, "notes_on_the_results": {"doubts": ["In r²SCAN, HSE06 and PBEsol the cleaved cell is spin-polarised."]}, "run_times": ["search for the boundary's low forms, on Tersoff's potential for silicon (in LAMMPS) and the learned potential PET-MAD: 1,332 s on 16 vCPUs (AMD EPYC).", "search for the boundary's low forms, on Kumagai's potential for silicon (in LAMMPS) and the learned potential PET-MAD: 1,385 s on 16 vCPUs (Intel Xeon).", "r²SCAN relaxation of the bulk, in our DFT code (2 atoms): 6 s on 16 vCPUs (AMD EPYC).", "r²SCAN relaxation of one form of the boundary, with single points of it and of the perfect crystal, in our DFT code, 3 runs (124 to 128 atoms): 129 to 440 s each on 16 vCPUs (AMD EPYC, Intel Xeon).", "r²SCAN relaxation of one form of the boundary, with single points of it and of the perfect crystal, in our DFT code (256 atoms): 782 s on 32 vCPUs (Intel Xeon).", "r²SCAN single points of the bicrystal and the perfect crystal, in our DFT code (124 atoms): 593 s on 16 vCPUs (Intel Xeon).", "search for the weakest cut, on the learned potential PET-MAD (124 atoms): 95 s on 16 vCPUs (Intel Xeon).", "r²SCAN relaxation and single point of the cleaved cell, in our DFT code, 2 runs (124 atoms): 9,436 to 13,225 s each on 16 vCPUs (Intel Xeon).", "HSE06 relaxation of the bulk, in our DFT code (2 atoms): 26 s on 16 vCPUs (AMD EPYC).", "HSE06 single points of the bicrystal and the perfect crystal, in our DFT code (124 atoms): 43 s on one H100.", "HSE06 single point of the cleaved cell, in our DFT code (124 atoms): 45 s on one H100.", "PBEsol relaxation of the bulk, in our DFT code (2 atoms): 5 s on 16 vCPUs (AMD EPYC).", "PBEsol single points of the bicrystal and the perfect crystal, in our DFT code (124 atoms): 14 s on one H100.", "PBEsol single point of the cleaved cell, in our DFT code (124 atoms): 33 s on one H100.", "r²SCAN single points of the bicrystal and the perfect crystal, in our DFT code, 2 runs (128 atoms): 16 to 19 s each on one H100.", "search for the perfect crystal's weakest flat cut, on the learned potential PET-MAD (58 atoms): 54 s on 8 vCPUs (AMD EPYC).", "r²SCAN relaxation and single point of the cleaved cell, in our DFT code (58 atoms): 23 s on one H100."]}